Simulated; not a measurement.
{"material": "P4₁2₁2 TeO₂(110) on Fm-3m SnTe(111)", "family": "junctions of semiconductors and insulators", "design": {"substrate": "SnTe", "film": "TeO2", "fit": 1}, "method": "One abrupt interface between two stoichiometric slabs in vacuum, at 0 K, with the film strained to the substrate. Indices are on the axes of each space group's standard setting. Each crystal was relaxed beforehand in r²SCAN+rVV10 in VASP. The learned potential PET-MAD ranked its faces and endings, and with D3 chose the arrangement, and but for magnetic metals and some other magnets set the film's thinning and inner displacements and each slab's far face, which DFT holds as they are. r²SCAN+rVV10 in our DFT code (PAW, 480 eV, dipole correction) relaxed up to 6 Å on each side of the interface, and the same atoms of each slab alone, for up to three pairs of endings. The values are those of the pair with the highest work of separation less the cost of its two cuts, which is the potential's less what the bare slabs gain in DFT. Band edges are those of the unstrained bulk crystals in HSE06, plus any spin–orbit shift, lined up by the atoms' potentials in each slab's middle, and followed to the interface along any field there. The spin–orbit shifts of SnTe are HSE06's own, on that build. They're how far the whole zone's edges move, against the mean potential, when the coupling is turned on. The spin–orbit shifts of TeO₂ are from r²SCAN in VASP.", "check_against_measurements": {"summary": "The valence offsets were compared with published measurements on 103 pairs, whatever face was measured, and the conduction offsets on 40, many of them derived from measured gaps. They were 0.91 and 0.93 eV off (root mean square). Half of the valence offsets were within 0.38 eV, but 19 missed by over 1 eV, and the worst by 3.9 eV. Sorted afterwards, those with a face that is said to be made neutral by a partly filled plane, or with a warning of a field, did no better than predicting no change, and those with a gap of over 6 eV were about 1.2 eV off. The work and the dipole are unchecked. About a fifth of the library was added after this comparison: most of its magnets, ordered alloys and semimetals, every crystal of over 24 atoms, and those with Pr, Nd or a noble gas.", "properties": {"valence offset": {"bar": "missed, with a mean error in a change of 0.92 eV, against a bar of 0.35 and 1.76 for predicting no change", "least_change_taken_as_resolved": "0.95 eV"}, "conduction offset": {"bar": "missed, with a mean error in a change of 0.70 eV, against a bar of 0.35 and 1.42 for predicting no change", "least_change_taken_as_resolved": "0.95 eV"}}}, "known_limit": "Our DFT code often warns that a k-mesh, which is shifted off Γ, lacks the crystal's symmetry. For 107 bulk crystals with that warning, the HSE06 gaps were within 0.1 eV of VASP's. Its effect on the slabs is untested.", "warnings": ["Nothing tests how far the two crystals would react in time, or whether this interface could be grown. Other faces, endings or oxygen contents can give very different values."], "caution": "Some of these results are doubtful; see the notes after them.", "substrate": {"formula": "SnTe", "space_group": "Fm-3m", "lattice_lengths_A": [6.337, 6.337, 6.337], "face": "(111)", "cells_in_the_ending": 2, "outer_planes_before_relaxing": "Sn, Te₂ at 1.8 Å", "on_the_relaxed_bare_face": "each element's outermost atom lies at a depth of 0.0 Å for Sn and 1.4 Å for Te", "hse06_gap_eV": null, "r2scan_rvv10_gap_without_spin_orbit_coupling_eV": 0.06, "spin_orbit_coupling_included": true, "bare_ionisation_energy_eV": null, "bare_electron_affinity_eV": null}, "film": {"formula": "TeO2", "space_group": "P4_12_12", "lattice_lengths_A": [4.776, 4.776, 7.6], "face": "(110)", "cells_in_the_ending": 1, "outer_planes_before_relaxing": "Te₂, O₂ at 0.4 Å, O₂ at 1.3 Å, O₂ at 2.0 Å (the cut goes through a plane of Te₄, and leaves it partly filled, with Te₂)", "on_the_relaxed_bare_face": "each element's outermost atom lies at a depth of 0.0 Å for O and 0.4 Å for Te", "note": "The lattice lengths are the unstrained crystal's, and the bare levels the strained film's.", "hse06_gap_eV": 4.12, "r2scan_rvv10_gap_without_spin_orbit_coupling_eV": 3.46, "spin_orbit_coupling_included": true, "bare_ionisation_energy_eV": 6.16, "bare_electron_affinity_eV": 2.03}, "fit": "2 cells of TeO₂(110) on 6 of SnTe(111), with [001] along [11-2], in 104.3 Å² and 228 atoms; the film is strained by +2.1% and −0.5% in the plane and −0.4% along its normal", "values": {"valence_offset_eV": null, "conduction_offset_eV": null, "work_of_separation_J_per_m2": 0.75, "shortest_distance_across_A": 2.05, "interface_dipole_eV": -0.77, "alignment": null}, "standard_errors": {"work_of_separation_J_per_m2": 0.02, "valence_offset_eV": null, "conduction_offset_eV": null, "interface_dipole_eV": 0.05, "shortest_distance_across_A": 0.02}, "definitions": {"valence_offset_eV": "The film's valence edge less the substrate's.", "conduction_offset_eV": "The film's conduction edge less the substrate's.", "work_of_separation_J_per_m2": "The energy to part the interface into two relaxed slabs, with the film still strained.", "shortest_distance_across_A": "The shortest distance between an atom of the substrate and one of the film.", "interface_dipole_eV": "How far joining raises the film's levels against the substrate's, from where a common vacuum level puts them.", "standard_errors": "Rough allowances for tied endings, a field in a slab, charge in r²SCAN's bands or a semimetal's gap on the k-mesh. They aren't statistical, and leave out the method's own error."}, "search": ["the learned potential PET-MAD, with D3's dispersion, relaxed 32 placings of 2 pairs of endings, and has a work of separation of 0.84 J/m² for this one", "SnTe(111) is made neutral by a partly filled outer plane, and ends, before relaxing and in 2 cells of its face, in Sn, Te₂ at 1.8 Å", "TeO₂ ends, before relaxing and in one cell of its face, in Te₂, O₂ at 0.4 Å, O₂ at 1.3 Å, O₂ at 2.0 Å (the cut goes through a plane of Te₄, and leaves it partly filled, with Te₂)", "TeO₂ is chiral, and the search may have laid it in either hand"], "other_endings": null, "bonding": "shortest distance across 2.05 Å (O–Sn, the film's atom first); contacts within 1.17 times their covalent radii and 0.7 Å of both atoms' shortest: O–Sn 8.6 per nm² at 2.05–2.38 Å, Te–Te 1.9 per nm² at 2.91–2.94 Å", "structure": {"cell_A": [[-6.722, -3.881, 0.0], [6.722, -11.642, 0.0], [0.0, 0.0, 60.48]], "symbols": "Sn Te Te Sn Sn Te Te Sn Sn Te Te Sn Sn Te Te Sn Sn Te Te Sn Sn Te Te Sn Sn Te Te Sn Sn Te Te Sn Sn Te Te Sn Sn Te Te Sn Sn Te Te Sn Sn Te Te Sn Sn Te Te Sn Sn Te Te Sn Sn Te Te Sn Sn Te Te Sn Sn Te Te Sn Sn Te Te Sn Sn Te Te Sn Sn Te Te Sn Sn Te Te Sn Te Te O O O O O O O O Te Te Te Te O O O O O O O O Te Te Te Te O O O O O O O O Te Te Te Te O O O O O O O O Te Te Te Te O O O O O O O O Te Te Te Te O O O O O O O O Te Te Te Te O O O O O O O O Te Te Te Te O O O O O O O O Te Te Te Te O O O O O O O O Te Te Te Te O O O O O O O O Te Te Te Te O O O O O O O O Te Te Te Te O O O O O O O O Te Te", "substrate_atoms": 84, "positions_from_the_learned_potential_A": [[2.18, -9.09, 6.89], [0.04, -10.31, 8.42], [2.21, -6.48, 8.36], [4.45, -7.79, 10.42], [-0.05, -7.79, 10.11], [2.28, -9.03, 12.15], [-2.26, -9.07, 12.08], [-0.0, -10.35, 13.95], [2.24, -6.47, 13.95], [-2.24, -11.64, 15.78], [0.0, -7.76, 15.78], [2.24, -9.06, 17.61], [-2.24, -9.06, 17.61], [-0.0, -10.35, 19.44], [2.24, -6.47, 19.44], [-2.24, -11.64, 21.27], [0.0, -7.76, 21.27], [2.24, -9.06, 23.1], [-2.24, -9.06, 23.1], [-0.0, -10.35, 24.93], [2.24, -6.47, 24.93], [4.47, -7.75, 26.59], [0.0, -7.73, 26.62], [2.3, -9.09, 28.6], [-2.23, -9.02, 28.64], [-0.01, -10.41, 30.04], [2.38, -6.57, 30.23], [0.41, -9.38, 33.05], [-0.06, -5.21, 6.89], [-2.2, -6.43, 8.42], [-0.03, -2.6, 8.36], [2.21, -3.91, 10.42], [-2.29, -3.9, 10.11], [0.04, -5.15, 12.15], [-4.5, -5.19, 12.08], [-2.24, -6.47, 13.95], [-0.0, -2.59, 13.95], [-4.48, -7.76, 15.78], [-2.24, -3.88, 15.78], [-0.0, -5.17, 17.61], [-4.48, -5.17, 17.61], [-2.24, -6.47, 19.44], [-0.0, -2.59, 19.44], [-4.48, -7.76, 21.27], [-2.24, -3.88, 21.27], [-0.0, -5.17, 23.1], [-4.48, -5.17, 23.1], [-2.24, -6.47, 24.93], [-0.0, -2.59, 24.93], [-4.49, -7.74, 26.62], [-2.21, -3.91, 26.68], [-0.12, -5.24, 28.74], [-4.45, -5.15, 28.76], [-2.25, -6.53, 30.39], [-0.16, -2.5, 30.22], [-2.87, -4.05, 33.2], [-2.3, -1.33, 6.89], [2.28, -14.19, 8.42], [4.45, -10.36, 8.36], [-0.03, -0.03, 10.42], [2.19, -11.67, 10.11], [4.52, -12.91, 12.15], [-0.02, -12.95, 12.08], [-4.48, -2.59, 13.95], [4.48, -10.35, 13.95], [-6.72, -3.88, 15.78], [2.24, -11.64, 15.78], [-2.24, -1.29, 17.61], [0.0, -12.94, 17.61], [-4.48, -2.59, 19.44], [4.48, -10.35, 19.44], [-6.72, -3.88, 21.27], [2.24, -11.64, 21.27], [-2.24, -1.29, 23.1], [0.0, -12.94, 23.1], [-4.48, -2.59, 24.93], [4.48, -10.35, 24.93], [-0.0, -0.01, 26.62], [2.24, -11.65, 26.59], [4.37, -12.85, 28.68], [0.0, -13.0, 28.59], [2.16, -14.11, 30.29], [4.5, -10.3, 30.2], [0.31, -12.7, 33.49], [0.42, -9.94, 53.12], [-2.5, -7.97, 53.12], [-1.45, -9.84, 52.84], [0.37, -11.75, 53.59], [-1.13, -7.29, 52.03], [-0.55, -14.11, 51.97], [3.14, -7.92, 51.3], [1.01, -10.11, 51.3], [0.75, -7.51, 50.14], [3.66, -10.55, 50.56], [2.26, -8.98, 50.13], [-1.09, -7.19, 49.9], [5.43, -10.87, 50.0], [-1.31, -11.04, 49.78], [-0.78, -13.01, 49.41], [-1.8, -8.93, 49.7], [0.12, -10.67, 48.58], [3.93, -7.38, 48.6], [4.73, -10.98, 47.99], [-0.7, -7.27, 47.82], [2.32, -10.46, 46.92], [1.82, -7.7, 46.95], [0.39, -6.17, 46.73], [0.47, -10.2, 46.56], [3.67, -7.97, 46.57], [-2.96, -8.11, 46.37], [-2.39, -10.13, 46.13], [-0.18, -11.91, 46.12], [-1.47, -7.8, 45.23], [5.62, -10.39, 45.25], [3.14, -8.05, 44.53], [0.99, -10.12, 44.51], [0.64, -7.55, 43.56], [3.5, -10.61, 43.59], [2.07, -9.08, 43.36], [-1.21, -7.29, 43.2], [5.35, -10.88, 43.21], [-1.28, -11.02, 43.01], [-0.71, -13.04, 42.77], [-1.86, -9.0, 42.75], [0.21, -10.71, 41.86], [3.94, -7.48, 41.88], [4.82, -10.96, 41.17], [-0.69, -7.21, 41.15], [2.32, -10.46, 40.19], [1.82, -7.7, 40.22], [0.39, -6.17, 40.0], [0.47, -10.2, 39.83], [3.67, -7.97, 39.84], [-2.96, -8.11, 39.64], [-2.39, -10.13, 39.4], [-0.18, -11.91, 39.39], [-1.54, -7.8, 38.42], [5.77, -10.35, 38.37], [3.08, -7.96, 37.78], [1.0, -10.16, 37.75], [0.63, -7.56, 36.87], [3.53, -10.54, 37.02], [2.08, -9.08, 36.62], [-1.19, -7.29, 36.4], [5.26, -10.95, 36.37], [-1.35, -11.05, 36.19], [-0.79, -13.14, 35.79], [-1.74, -9.05, 35.94], [0.03, -10.91, 34.85], [3.91, -7.5, 35.05], [4.3, -10.94, 34.47], [-0.51, -7.34, 34.37], [1.78, -11.04, 32.96], [1.86, -7.86, 33.37], [0.28, -5.94, 33.32], [3.68, -7.27, 32.87], [-2.94, -4.12, 53.12], [0.86, -13.79, 53.12], [-4.81, -4.01, 52.84], [-2.99, -5.93, 53.59], [2.23, -13.11, 52.03], [-3.91, -8.29, 51.97], [-0.22, -2.1, 51.3], [-2.35, -4.29, 51.3], [-2.61, -1.69, 50.14], [0.3, -4.73, 50.56], [-1.1, -3.16, 50.13], [2.28, -13.01, 49.9], [2.07, -5.05, 50.0], [-4.67, -5.22, 49.78], [-4.14, -7.19, 49.41], [-5.16, -3.11, 49.7], [-3.24, -4.85, 48.58], [0.57, -1.56, 48.6], [1.37, -5.16, 47.99], [2.66, -13.09, 47.82], [-1.04, -4.64, 46.92], [-1.54, -1.88, 46.95], [3.75, -11.99, 46.73], [-2.89, -4.38, 46.56], [0.31, -2.15, 46.57], [0.4, -13.93, 46.37], [-5.75, -4.31, 46.13], [-3.54, -6.09, 46.12], [1.89, -13.62, 45.23], [2.26, -4.57, 45.25], [-0.22, -2.22, 44.53], [-2.37, -4.29, 44.51], [-2.72, -1.73, 43.56], [0.14, -4.79, 43.59], [-1.29, -3.26, 43.36], [2.15, -13.11, 43.2], [1.99, -5.06, 43.21], [-4.64, -5.2, 43.01], [-4.07, -7.22, 42.77], [-5.22, -3.18, 42.75], [-3.15, -4.89, 41.86], [0.58, -1.66, 41.88], [1.46, -5.14, 41.17], [2.67, -13.03, 41.15], [-1.04, -4.64, 40.19], [-1.54, -1.88, 40.22], [3.75, -11.99, 40.0], [-2.89, -4.38, 39.83], [0.31, -2.15, 39.84], [0.4, -13.93, 39.64], [-5.75, -4.31, 39.4], [-3.54, -6.09, 39.39], [1.93, -13.56, 38.54], [2.28, -4.57, 38.52], [-0.31, -2.19, 37.82], [-2.33, -4.34, 37.79], [-2.8, -1.74, 36.72], [0.19, -4.78, 36.87], [-1.25, -3.31, 36.61], [2.08, -13.13, 36.56], [2.03, -5.05, 36.44], [-4.71, -5.21, 36.34], [-4.05, -7.2, 36.06], [-5.37, -3.18, 36.18], [-3.37, -4.75, 35.11], [0.5, -1.65, 35.22], [1.58, -5.18, 34.45], [2.38, -13.18, 34.25], [-1.03, -4.7, 33.84], [-1.76, -2.09, 33.58], [3.53, -12.02, 33.14], [0.16, -1.79, 33.07]], "relaxed_positions_A": [[2.18, -9.09, 6.89], [0.04, -10.31, 8.42], [2.21, -6.48, 8.36], [4.45, -7.79, 10.42], [-0.05, -7.79, 10.11], [2.28, -9.03, 12.15], [-2.26, -9.07, 12.08], [0.0, -10.35, 13.95], [2.24, -6.47, 13.95], [-2.24, -11.64, 15.78], [0.0, -7.76, 15.78], [2.24, -9.06, 17.61], [-2.24, -9.06, 17.61], [0.0, -10.35, 19.44], [2.24, -6.47, 19.44], [-2.24, -11.64, 21.27], [0.0, -7.76, 21.27], [2.24, -9.06, 23.1], [-2.24, -9.06, 23.1], [0.0, -10.35, 24.93], [2.24, -6.47, 24.93], [4.47, -7.79, 26.59], [0.02, -7.75, 26.63], [2.28, -9.14, 28.57], [-2.22, -9.03, 28.6], [-0.02, -10.49, 30.03], [2.39, -6.65, 30.2], [0.4, -9.35, 33.03], [-0.06, -5.21, 6.89], [-2.2, -6.43, 8.42], [-0.03, -2.6, 8.36], [2.21, -3.91, 10.42], [-2.29, -3.9, 10.11], [0.04, -5.15, 12.15], [-4.5, -5.19, 12.08], [-2.24, -6.47, 13.95], [0.0, -2.59, 13.95], [-4.48, -7.76, 15.78], [-2.24, -3.88, 15.78], [0.0, -5.17, 17.61], [-4.48, -5.17, 17.61], [-2.24, -6.47, 19.44], [0.0, -2.59, 19.44], [-4.48, -7.76, 21.27], [-2.24, -3.88, 21.27], [0.0, -5.17, 23.1], [-4.48, -5.17, 23.1], [-2.24, -6.47, 24.93], [0.0, -2.59, 24.93], [-4.5, -7.74, 26.62], [-2.23, -3.91, 26.7], [-0.24, -5.24, 28.73], [-4.47, -5.18, 28.76], [-2.31, -6.58, 30.4], [-0.29, -2.52, 30.23], [-2.89, -4.07, 33.2], [-2.3, -1.33, 6.89], [2.28, -14.19, 8.42], [4.45, -10.36, 8.36], [-0.03, -0.03, 10.42], [2.19, -11.67, 10.11], [4.52, -12.91, 12.15], [-0.02, -12.95, 12.08], [-4.48, -2.59, 13.95], [4.48, -10.35, 13.95], [-6.72, -3.88, 15.78], [2.24, -11.64, 15.78], [-2.24, -1.29, 17.61], [0.0, -12.94, 17.61], [-4.48, -2.59, 19.44], [4.48, -10.35, 19.44], [-6.72, -3.88, 21.27], [2.24, -11.64, 21.27], [-2.24, -1.29, 23.1], [0.0, -12.94, 23.1], [-4.48, -2.59, 24.93], [4.48, -10.35, 24.93], [-0.02, -0.02, 26.61], [2.2, -11.67, 26.57], [4.3, -12.84, 28.64], [-0.02, -13.03, 28.53], [2.12, -14.1, 30.27], [4.49, -10.31, 30.16], [0.32, -12.64, 33.49], [0.42, -9.95, 53.11], [-2.49, -7.98, 53.11], [-1.44, -9.84, 52.83], [0.37, -11.75, 53.58], [-1.13, -7.3, 52.02], [-0.55, -14.11, 51.96], [3.15, -7.92, 51.29], [1.02, -10.12, 51.29], [0.76, -7.51, 50.14], [3.67, -10.56, 50.55], [2.26, -8.98, 50.12], [-1.08, -7.19, 49.89], [5.43, -10.88, 49.99], [-1.31, -11.04, 49.77], [-0.78, -13.02, 49.4], [-1.8, -8.93, 49.7], [0.12, -10.67, 48.57], [3.93, -7.38, 48.59], [4.73, -10.98, 47.98], [-0.7, -7.27, 47.82], [2.33, -10.46, 46.91], [1.83, -7.7, 46.95], [0.4, -6.18, 46.72], [0.48, -10.2, 46.55], [3.67, -7.97, 46.56], [-2.96, -8.12, 46.36], [-2.39, -10.14, 46.12], [-0.18, -11.92, 46.11], [-1.47, -7.8, 45.22], [5.63, -10.39, 45.24], [3.14, -8.05, 44.52], [0.99, -10.12, 44.5], [0.65, -7.55, 43.55], [3.51, -10.61, 43.58], [2.08, -9.09, 43.35], [-1.2, -7.29, 43.19], [5.35, -10.88, 43.2], [-1.28, -11.03, 43.0], [-0.71, -13.05, 42.76], [-1.86, -9.01, 42.74], [0.21, -10.71, 41.86], [3.95, -7.48, 41.87], [4.82, -10.96, 41.16], [-0.69, -7.21, 41.14], [2.33, -10.46, 40.18], [1.83, -7.7, 40.22], [0.4, -6.18, 39.99], [0.48, -10.2, 39.82], [3.67, -7.97, 39.83], [-2.96, -8.12, 39.63], [-2.39, -10.14, 39.39], [-0.18, -11.92, 39.38], [-1.54, -7.79, 38.42], [5.77, -10.36, 38.37], [3.08, -7.97, 37.79], [1.01, -10.15, 37.77], [0.62, -7.57, 36.88], [3.54, -10.53, 37.01], [2.08, -9.07, 36.63], [-1.19, -7.3, 36.39], [5.26, -10.93, 36.36], [-1.39, -11.05, 36.17], [-0.79, -13.12, 35.8], [-1.79, -9.04, 35.95], [-0.04, -10.87, 34.82], [3.86, -7.5, 35.08], [4.32, -10.95, 34.46], [-0.51, -7.33, 34.4], [1.81, -11.0, 32.98], [1.83, -7.82, 33.31], [0.26, -5.93, 33.34], [3.62, -7.21, 32.78], [-2.94, -4.13, 53.11], [0.87, -13.8, 53.11], [-4.8, -4.02, 52.83], [-2.99, -5.93, 53.58], [2.23, -13.12, 52.02], [-3.91, -8.29, 51.96], [-0.21, -2.1, 51.29], [-2.34, -4.3, 51.29], [-2.6, -1.69, 50.14], [0.3, -4.73, 50.55], [-1.1, -3.16, 50.12], [2.28, -13.01, 49.89], [2.07, -5.06, 49.99], [-4.67, -5.22, 49.77], [-4.14, -7.2, 49.4], [-5.16, -3.11, 49.7], [-3.24, -4.85, 48.57], [0.57, -1.56, 48.59], [1.37, -5.16, 47.98], [2.66, -13.09, 47.82], [-1.03, -4.64, 46.91], [-1.53, -1.88, 46.95], [3.76, -12.0, 46.72], [-2.89, -4.38, 46.55], [0.31, -2.15, 46.56], [0.4, -13.94, 46.36], [-5.75, -4.32, 46.12], [-3.54, -6.1, 46.11], [1.89, -13.62, 45.22], [2.27, -4.57, 45.24], [-0.22, -2.23, 44.52], [-2.37, -4.3, 44.5], [-2.71, -1.73, 43.55], [0.15, -4.79, 43.58], [-1.29, -3.27, 43.35], [2.16, -13.11, 43.19], [1.99, -5.06, 43.2], [-4.64, -5.21, 43.0], [-4.07, -7.23, 42.76], [-5.22, -3.19, 42.74], [-3.15, -4.89, 41.86], [0.59, -1.66, 41.87], [1.46, -5.14, 41.16], [2.67, -13.03, 41.14], [-1.03, -4.64, 40.18], [-1.53, -1.88, 40.22], [3.76, -12.0, 39.99], [-2.89, -4.38, 39.82], [0.31, -2.15, 39.83], [0.4, -13.94, 39.63], [-5.75, -4.32, 39.39], [-3.54, -6.1, 39.38], [1.92, -13.56, 38.53], [2.29, -4.58, 38.51], [-0.31, -2.2, 37.83], [-2.33, -4.33, 37.8], [-2.8, -1.75, 36.72], [0.19, -4.77, 36.87], [-1.25, -3.31, 36.62], [2.08, -13.14, 36.56], [2.03, -5.05, 36.43], [-4.74, -5.21, 36.32], [-4.07, -7.19, 36.06], [-5.36, -3.18, 36.17], [-3.4, -4.76, 35.11], [0.47, -1.66, 35.24], [1.55, -5.16, 34.45], [2.37, -13.16, 34.24], [-1.06, -4.71, 33.86], [-1.79, -2.11, 33.55], [3.52, -12.01, 33.14], [0.11, -1.81, 33.05]], "largest_force_eV_per_A": 0.043}, "notes_on_the_results": {"warnings": ["The slab of SnTe carries a field. The values are less sure for that.", "SnTe's bare levels, and so the dipole, are those of its partly filled plane, and may be far from a real surface's. So may the line-up, where the crystals hardly bond.", "Over the whole zone, and with spin–orbit coupling, HSE06 leaves SnTe next to no gap, so it has no band edges to line up.", "The slab of TeO₂ carries a field. The values are less sure for that.", "TeO₂'s bare levels, and so the dipole, are those of its partly filled plane, and may be far from a real surface's. So may the line-up, where the crystals hardly bond.", "The joined cell has next to no gap in r²SCAN, so the offsets depend on how the states there are filled.", "The joined cell has rearranged, moving an atom of Sn in SnTe by 2.5 Å, and another search could end elsewhere.", "The crystals have begun to react or mix, and the values include that. These atoms have lost at least half of their shortest bonds to their own crystal, and are bonded to the other: 1 Sn of SnTe (from Te to O).", "Another pair of endings ties with the first, in this ranking or in the potential's alone, so its values could have come first."], "why_null": "Values of hse06_gap_eV, bare_ionisation_energy_eV, bare_electron_affinity_eV, valence_offset_eV, conduction_offset_eV, alignment and other_endings that aren't known to be sound are left out."}, "run_times": ["structure search with the learned potential PET-MAD and D3 (228 atoms): 997 s on 16 vCPUs (AMD EPYC).", "r²SCAN+rVV10 potentials and edges of a bulk crystal in our DFT code, 2 runs (2 to 12 atoms): 4 to 5 s each on 16 vCPUs (AMD EPYC).", "HSE06 band edges of a bulk crystal in our DFT code, 2 runs (2 to 12 atoms): 4 to 10 s each on 16 vCPUs (AMD EPYC).", "r²SCAN+rVV10 relaxation of a slab in our DFT code, 5 runs (84 to 228 atoms): 175 to 2,604 s each on 16 vCPUs (Intel Xeon).", "r²SCAN+rVV10 single point of a slab in our DFT code, 5 runs (84 to 228 atoms): 159 to 776 s each on 16 vCPUs (Intel Xeon).", "HSE06 band edges of SnTe, at listed points and over the zone, in our DFT code (2 atoms): 7 s on 16 vCPUs (AMD EPYC).", "HSE06 band edges of SnTe over the zone, without and with spin–orbit coupling, each started from r²SCAN, in our DFT code (2 atoms): 16 s on 16 vCPUs (Intel Xeon).", "HSE06 band edges of TeO₂, at listed points and over the zone, in our DFT code (12 atoms): 17 s on 16 vCPUs (AMD EPYC)."]}